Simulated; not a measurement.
{"series": "Thermal ALD on tetragonal MoSi₂(112) from MoO2Cl2", "what_changes": "the co-reactant", "about": "These values are gathered from the members' own records, and the series may have further members that aren't given here. A pair of members is compared in the methods that have both. The methods disagree on it if two put it in opposite orders, each by more than any stated margin, and it's otherwise too close to tell if one is within that margin. Signs are counted likewise. A percentage is null where the mean size is within the margin. Agreement between methods doesn't show that they're right.", "quantities": [{"quantity": "the lowest temperature at which the film grows, limited or not, in K", "methods_and_checks": ["Our own mean-field simulations of thermal ALD on one face of the film, every 25 °C from 50 to 650 °C, with rate constants from plane-wave DFT: rev-vdW-DF2's structures and vibrations, and each functional's single points. Doses are 10 Pa of the precursor for 2 s and 100 Pa of each co-reactant for 10 s. optB88-vdW is close kin to rev-vdW-DF2, and RPBE has no dispersion, which can give a molecule a false barrier to landing. The model has only the film's own surface and buries free carbon only where a quantity says so, so it can miss the decomposition that ends a real window. It assumes that by-products never return, so that an uphill cycle can run, that a dose of Si or B limits itself, and that just one layer of a compound film can react in a cycle, and mixes freely. It also assumes that H and a co-reactant's own species don't crowd the precursor's, though in DFT's layers they do. Many windows rest on that, so a note gives rev-vdW-DF2's value with shared crowding where it differs. Each cycle has its own list of steps, whose choice can change a carbon-bearing precursor's growth hundreds of times, and decide whether there is any. A full layer can jam, since a step's products need their whole size in it, which can give a false lack of growth. Growth can be very sensitive to those sizes: making one residue 7% smaller cut one cycle's a hundredfold, and giving fragments that differ only in H their own sizes, in place of one, moved some onsets by over 200 K, in several functionals alike. Growth counts as the film's where it's near its composition, the precursor doesn't go on depositing with its residues, and no one foreign solid stays favoured, with over one atom a nm² of its foreign elements on the face, through all the doses (in unlimited growth, the precursor's) of the last cycle, or of most of the last ones where they swing. One usually is after some dose, so a real film may be impure. Growth doesn't count as self-limited where a longer dose of the precursor, or of a co-reactant with Al or Zn, was found to raise the deposit steeply, to several layers. All four functionals put every checked deposition from a halide, a carbonyl or RuO4 too far uphill, by about half of its enthalpy's mean size, so a lack of growth, or etching, may be false even where they agree. This model missed our pass mark against published processes (70% of each outcome right, and temperatures within 50 K, better than guessing their median and 75% in order). So did an earlier version, whose cases guided its changes. It ran at its own doses, on flat faces, and is fitted to no case, but wasn't built blind to any. Growth counted, self-limited or not, at any temperature that the paper tried, unless one foreign solid stayed favoured. The figures are rev-vdW-DF2's. Its new cases are too few for a pass. Of 6 processes that grew the metal, it grew it in 3, but all of those are just old cases with one more dose. In 6 that grew an oxide or a nitride, it grew no metal, but nothing else either. For 7 precursors, its temperatures of decomposition were a mean 219 K from the published ones (42% of the absolute temperature; +162 K with its sign), or 120 K (23%; +40 K) if their carbon can become graphite, against 85 K for guessing their median. Many of the published ones are only upper bounds, and one is disputed. On the old cases, which are no test of the changes, it grew the metal in 19 of the 24 that did (RPBE in 4, and rev-vdW-DF2 in 2 if every adsorbate crowds every other), and wrongly in 3 of the 11 that didn't. It was off by 78 K (16%; +58 K) in 18 lowest reported temperatures of growth, against 47 K for guessing, and by 267 K (50%; +255 K) in 8 of decomposition, or 126 K (24%; +37 K) with graphite, against 86 K. Temperatures outside 50 to 650 °C count as those ends, and without graphite 9 of the 15 precursors didn't decompose below 650 °C. Most of the processes that grew the metal burn the ligands of Ru, Rh or Ir, and none confirms the model's growth from a chloride, or of a silicide or an aluminide. The model also missed our pass mark on published processes for Co, Cu, Ni, Pt, W and four nitrides, with no silicide or aluminide among them. They were listed beforehand, but the model was then changed after runs on closely related cycles, and a few weren't calculated. In rev-vdW-DF2 it grew the metal in 13 of 15 that did (7 if every adsorbate crowds every other, and 4 in RPBE), though two of those were only a Cu precursor's own decomposition. The count stayed at 13 until more of nitrogen's steps were added, which made it 14, but that came after these results had been seen, so the gain is no test. It grew the metal in just 2 of 12 more that had been set aside as poorer tests. It grew a conducting nitride in 2 of 10 that did, and only from 450 °C. Of 28 that gave an oxide, another nitride or nothing, it wrongly grew the conductor in 11 (4 with that crowding), and nothing in 14. With O₂ or O₃ as the only co-reactant, all 12 processes of Co, Cu, Ni and W really gave oxides, but it gave the metal in 7. It was off by a mean 122 K (23% of the absolute temperature; +89 K with its sign) in 11 lowest reported temperatures of growth, most of all on the nitrides, against 79 K for guessing their median. In 11 temperatures of decomposition, many only bounds and none on Cu or Ni, it was off by 264 K (51%; +264 K), or 135 K (26%; +84 K) with graphite, against 66 K. Those figures count as 650 °C the 2 that didn't grow below that, and the 7 that didn't decompose (1 with graphite)."], "members": [{"member": "Si2Cl6 and then H2", "note": "None up to 923 K in rev-vdW-DF2, r²SCAN+rVV10, optB88-vdW and RPBE. SiO leaves as fast as its vapour pressure in the model allows at 550 to 650 °C in rev-vdW-DF2; 575 to 650 °C in optB88-vdW. That rate is an upper bound, and the pressure can be several powers of ten off, so any etching, onset or end of growth there is unsure. At 400 °C in rev-vdW-DF2 the cycles don't settle, but swing, and their mean is given. Such swings need the model's uniform layer, and may not be real. Up to 400 °C the film is etched as MoOCl3 in only some functionals (375 to 400 °C in rev-vdW-DF2), so that may be their error. Up to 400 °C the film is etched as MoCl4 in only some functionals (400 °C in optB88-vdW), so that may be their error. Near or below the simulated amounts of O*, DFT's layers rebuild the face or react, so their saturation is unsure, and a real face may go on reacting."}, {"member": "Si2H6", "note": "None up to 923 K in rev-vdW-DF2, r²SCAN+rVV10, optB88-vdW and RPBE. The cycles already deposit from 848 K in rev-vdW-DF2 (solid SiO2) and 873 K in optB88-vdW (solid SiO2), and only the favouring of that solid keeps this from counting. How much of it would form wasn't calculated. SiO leaves as fast as its vapour pressure in the model allows at 550 to 650 °C in rev-vdW-DF2; 550 to 650 °C in optB88-vdW; 425 to 475 °C in RPBE. That rate is an upper bound, and the pressure can be several powers of ten off, so any etching, onset or end of growth there is unsure. Near or below the simulated amounts of O*, DFT's layers rebuild the face or react, so their saturation is unsure, and a real face may go on reacting."}, {"member": "Si3H8", "note": "None up to 923 K in rev-vdW-DF2, r²SCAN+rVV10, optB88-vdW and RPBE. The cycles already deposit from 848 K in rev-vdW-DF2 (solid SiO2) and 848 K in optB88-vdW (solid SiO2), and only the favouring of that solid keeps this from counting. How much of it would form wasn't calculated. SiO leaves as fast as its vapour pressure in the model allows at 550 to 650 °C in rev-vdW-DF2; 550 to 650 °C in optB88-vdW. That rate is an upper bound, and the pressure can be several powers of ten off, so any etching, onset or end of growth there is unsure. Near or below the simulated amounts of O*, DFT's layers rebuild the face or react, so their saturation is unsure, and a real face may go on reacting."}, {"member": "SiCl4 and then H2", "note": "None up to 923 K in rev-vdW-DF2, r²SCAN+rVV10, optB88-vdW and RPBE. SiO leaves as fast as its vapour pressure in the model allows at 550 °C in rev-vdW-DF2. That rate is an upper bound, and the pressure can be several powers of ten off, so any etching, onset or end of growth there is unsure. Near or below the simulated amounts of O*, DFT's layers rebuild the face or react, so their saturation is unsure, and a real face may go on reacting."}, {"member": "SiH2I2", "note": "None up to 923 K in rev-vdW-DF2, r²SCAN+rVV10, optB88-vdW and RPBE. The cycles already deposit from 848 K in rev-vdW-DF2 (solid SiO2) and 848 K in optB88-vdW (solid SiO2), and only the favouring of that solid keeps this from counting. How much of it would form wasn't calculated. SiO leaves as fast as its vapour pressure in the model allows at 550 to 650 °C in rev-vdW-DF2; 550 to 650 °C in optB88-vdW. That rate is an upper bound, and the pressure can be several powers of ten off, so any etching, onset or end of growth there is unsure. Near or below the simulated amounts of O*, DFT's layers rebuild the face or react, so their saturation is unsure, and a real face may go on reacting."}, {"member": "SiH3CH3", "note": "None up to 923 K in r²SCAN+rVV10, optB88-vdW and RPBE. With shared crowding, none. The cycles already deposit from 848 K in rev-vdW-DF2 (solid SiO2) and 873 K in optB88-vdW (solid SiO2), and only the favouring of that solid keeps this from counting. How much of it would form wasn't calculated. SiO leaves as fast as its vapour pressure in the model allows at 550 to 650 °C in rev-vdW-DF2; 550 to 650 °C in optB88-vdW; 425 to 475 °C in RPBE. That rate is an upper bound, and the pressure can be several powers of ten off, so any etching, onset or end of growth there is unsure. At 325 °C in rev-vdW-DF2 the cycles don't settle, but swing, and their mean is given. Such swings need the model's uniform layer, and may not be real. Near or below the simulated amounts of O*, DFT's layers rebuild the face or react, so their saturation is unsure, and a real face may go on reacting.", "rev-vdW-DF2": 923.0}, {"member": "SiH3Cl", "note": "None up to 923 K in rev-vdW-DF2, r²SCAN+rVV10, optB88-vdW and RPBE. The cycles already deposit from 848 K in rev-vdW-DF2 (solid SiO2) and 873 K in optB88-vdW (solid SiO2), and only the favouring of that solid keeps this from counting. How much of it would form wasn't calculated. SiO leaves as fast as its vapour pressure in the model allows at 550 to 650 °C in rev-vdW-DF2; 550 to 650 °C in optB88-vdW; 425 to 500 °C in RPBE. That rate is an upper bound, and the pressure can be several powers of ten off, so any etching, onset or end of growth there is unsure. Near or below the simulated amounts of O* and Si*, DFT's layers rebuild the face or react, so their saturation is unsure, and a real face may go on reacting."}, {"member": "SiH3N(CH3)2", "note": "None up to 923 K in r²SCAN+rVV10, optB88-vdW and RPBE. With shared crowding, none. The cycles already deposit from 848 K in rev-vdW-DF2 (solid SiO2) and 848 K in optB88-vdW (solid SiO2), and only the favouring of that solid keeps this from counting. How much of it would form wasn't calculated. SiO leaves as fast as its vapour pressure in the model allows at 550 to 650 °C in rev-vdW-DF2; 550 to 650 °C in optB88-vdW; 425 to 450 °C in RPBE. That rate is an upper bound, and the pressure can be several powers of ten off, so any etching, onset or end of growth there is unsure. Near or below the simulated amounts of O*, DFT's layers rebuild the face or react, so their saturation is unsure, and a real face may go on reacting.", "rev-vdW-DF2": 923.0}, {"member": "SiH4", "note": "None up to 923 K in rev-vdW-DF2, r²SCAN+rVV10, optB88-vdW and RPBE. The cycles already deposit from 848 K in rev-vdW-DF2 (solid SiO2) and 873 K in optB88-vdW (solid SiO2), and only the favouring of that solid keeps this from counting. How much of it would form wasn't calculated. SiO leaves as fast as its vapour pressure in the model allows at 550 to 650 °C in rev-vdW-DF2; 550 to 650 °C in optB88-vdW; 425 to 475 °C in RPBE. That rate is an upper bound, and the pressure can be several powers of ten off, so any etching, onset or end of growth there is unsure. Near or below the simulated amounts of O*, DFT's layers rebuild the face or react, so their saturation is unsure, and a real face may go on reacting."}, {"member": "SiH4 and then H2", "note": "None up to 923 K in r²SCAN+rVV10 and RPBE. With shared crowding, none. The cycles already deposit from 848 K in rev-vdW-DF2 (solid SiO2) and 848 K in optB88-vdW (solid SiO2), and only the favouring of that solid keeps this from counting. How much of it would form wasn't calculated. SiO leaves as fast as its vapour pressure in the model allows at 550 to 650 °C in rev-vdW-DF2; 550 to 650 °C in optB88-vdW; 425 to 475 °C in RPBE. That rate is an upper bound, and the pressure can be several powers of ten off, so any etching, onset or end of growth there is unsure. Near or below the simulated amounts of O*, DFT's layers rebuild the face or react, so their saturation is unsure, and a real face may go on reacting.", "rev-vdW-DF2": 923.0, "optB88-vdW": 923.0}, {"member": "SiHCl3 and then H2", "note": "None up to 923 K in rev-vdW-DF2, r²SCAN+rVV10, optB88-vdW and RPBE. SiO leaves as fast as its vapour pressure in the model allows at 550 to 650 °C in rev-vdW-DF2; 575 to 650 °C in optB88-vdW. That rate is an upper bound, and the pressure can be several powers of ten off, so any etching, onset or end of growth there is unsure. Up to 400 °C the film is etched as MoOCl3 in only some functionals (375 to 400 °C in rev-vdW-DF2), so that may be their error. Up to 400 °C the film is etched as MoCl4 in only some functionals (400 °C in optB88-vdW), so that may be their error. Near or below the simulated amounts of O*, DFT's layers rebuild the face or react, so their saturation is unsure, and a real face may go on reacting."}]}, {"quantity": "the width of the film's window of self-limited growth up to 400 °C, in K (25 for each temperature in it)", "methods_and_checks": ["Our own mean-field simulations of thermal ALD on one face of the film, every 25 °C from 50 to 650 °C, with rate constants from plane-wave DFT: rev-vdW-DF2's structures and vibrations, and each functional's single points. Doses are 10 Pa of the precursor for 2 s and 100 Pa of each co-reactant for 10 s. optB88-vdW is close kin to rev-vdW-DF2, and RPBE has no dispersion, which can give a molecule a false barrier to landing. The model has only the film's own surface and buries free carbon only where a quantity says so, so it can miss the decomposition that ends a real window. It assumes that by-products never return, so that an uphill cycle can run, that a dose of Si or B limits itself, and that just one layer of a compound film can react in a cycle, and mixes freely. It also assumes that H and a co-reactant's own species don't crowd the precursor's, though in DFT's layers they do. Many windows rest on that, so a note gives rev-vdW-DF2's value with shared crowding where it differs. Each cycle has its own list of steps, whose choice can change a carbon-bearing precursor's growth hundreds of times, and decide whether there is any. A full layer can jam, since a step's products need their whole size in it, which can give a false lack of growth. Growth can be very sensitive to those sizes: making one residue 7% smaller cut one cycle's a hundredfold, and giving fragments that differ only in H their own sizes, in place of one, moved some onsets by over 200 K, in several functionals alike. Growth counts as the film's where it's near its composition, the precursor doesn't go on depositing with its residues, and no one foreign solid stays favoured, with over one atom a nm² of its foreign elements on the face, through all the doses (in unlimited growth, the precursor's) of the last cycle, or of most of the last ones where they swing. One usually is after some dose, so a real film may be impure. Growth doesn't count as self-limited where a longer dose of the precursor, or of a co-reactant with Al or Zn, was found to raise the deposit steeply, to several layers. All four functionals put every checked deposition from a halide, a carbonyl or RuO4 too far uphill, by about half of its enthalpy's mean size, so a lack of growth, or etching, may be false even where they agree. This model missed our pass mark against published processes (70% of each outcome right, and temperatures within 50 K, better than guessing their median and 75% in order). So did an earlier version, whose cases guided its changes. It ran at its own doses, on flat faces, and is fitted to no case, but wasn't built blind to any. Growth counted, self-limited or not, at any temperature that the paper tried, unless one foreign solid stayed favoured. The figures are rev-vdW-DF2's. Its new cases are too few for a pass. Of 6 processes that grew the metal, it grew it in 3, but all of those are just old cases with one more dose. In 6 that grew an oxide or a nitride, it grew no metal, but nothing else either. For 7 precursors, its temperatures of decomposition were a mean 219 K from the published ones (42% of the absolute temperature; +162 K with its sign), or 120 K (23%; +40 K) if their carbon can become graphite, against 85 K for guessing their median. Many of the published ones are only upper bounds, and one is disputed. On the old cases, which are no test of the changes, it grew the metal in 19 of the 24 that did (RPBE in 4, and rev-vdW-DF2 in 2 if every adsorbate crowds every other), and wrongly in 3 of the 11 that didn't. It was off by 78 K (16%; +58 K) in 18 lowest reported temperatures of growth, against 47 K for guessing, and by 267 K (50%; +255 K) in 8 of decomposition, or 126 K (24%; +37 K) with graphite, against 86 K. Temperatures outside 50 to 650 °C count as those ends, and without graphite 9 of the 15 precursors didn't decompose below 650 °C. Most of the processes that grew the metal burn the ligands of Ru, Rh or Ir, and none confirms the model's growth from a chloride, or of a silicide or an aluminide. The model also missed our pass mark on published processes for Co, Cu, Ni, Pt, W and four nitrides, with no silicide or aluminide among them. They were listed beforehand, but the model was then changed after runs on closely related cycles, and a few weren't calculated. In rev-vdW-DF2 it grew the metal in 13 of 15 that did (7 if every adsorbate crowds every other, and 4 in RPBE), though two of those were only a Cu precursor's own decomposition. The count stayed at 13 until more of nitrogen's steps were added, which made it 14, but that came after these results had been seen, so the gain is no test. It grew the metal in just 2 of 12 more that had been set aside as poorer tests. It grew a conducting nitride in 2 of 10 that did, and only from 450 °C. Of 28 that gave an oxide, another nitride or nothing, it wrongly grew the conductor in 11 (4 with that crowding), and nothing in 14. With O₂ or O₃ as the only co-reactant, all 12 processes of Co, Cu, Ni and W really gave oxides, but it gave the metal in 7. It was off by a mean 122 K (23% of the absolute temperature; +89 K with its sign) in 11 lowest reported temperatures of growth, most of all on the nitrides, against 79 K for guessing their median. In 11 temperatures of decomposition, many only bounds and none on Cu or Ni, it was off by 264 K (51%; +264 K), or 135 K (26%; +84 K) with graphite, against 66 K. Those figures count as 650 °C the 2 that didn't grow below that, and the 7 that didn't decompose (1 with graphite)."], "members": [{"member": "Si2Cl6 and then H2", "note": "SiO leaves as fast as its vapour pressure in the model allows at 550 to 650 °C in rev-vdW-DF2; 575 to 650 °C in optB88-vdW. That rate is an upper bound, and the pressure can be several powers of ten off, so any etching, onset or end of growth there is unsure. At 400 °C in rev-vdW-DF2 the cycles don't settle, but swing, and their mean is given. Such swings need the model's uniform layer, and may not be real. Up to 400 °C the film is etched as MoOCl3 in only some functionals (375 to 400 °C in rev-vdW-DF2), so that may be their error. Up to 400 °C the film is etched as MoCl4 in only some functionals (400 °C in optB88-vdW), so that may be their error. Near or below the simulated amounts of O*, DFT's layers rebuild the face or react, so their saturation is unsure, and a real face may go on reacting.", "rev-vdW-DF2": 0.0, "r²SCAN+rVV10": 0.0, "optB88-vdW": 0.0, "RPBE": 0.0}, {"member": "Si2H6", "note": "SiO leaves as fast as its vapour pressure in the model allows at 550 to 650 °C in rev-vdW-DF2; 550 to 650 °C in optB88-vdW; 425 to 475 °C in RPBE. That rate is an upper bound, and the pressure can be several powers of ten off, so any etching, onset or end of growth there is unsure. Near or below the simulated amounts of O*, DFT's layers rebuild the face or react, so their saturation is unsure, and a real face may go on reacting.", "rev-vdW-DF2": 0.0, "r²SCAN+rVV10": 0.0, "optB88-vdW": 0.0, "RPBE": 0.0}, {"member": "Si3H8", "note": "SiO leaves as fast as its vapour pressure in the model allows at 550 to 650 °C in rev-vdW-DF2; 550 to 650 °C in optB88-vdW. That rate is an upper bound, and the pressure can be several powers of ten off, so any etching, onset or end of growth there is unsure. Near or below the simulated amounts of O*, DFT's layers rebuild the face or react, so their saturation is unsure, and a real face may go on reacting.", "rev-vdW-DF2": 0.0, "r²SCAN+rVV10": 0.0, "optB88-vdW": 0.0, "RPBE": 0.0}, {"member": "SiCl4 and then H2", "note": "SiO leaves as fast as its vapour pressure in the model allows at 550 °C in rev-vdW-DF2. That rate is an upper bound, and the pressure can be several powers of ten off, so any etching, onset or end of growth there is unsure. Near or below the simulated amounts of O*, DFT's layers rebuild the face or react, so their saturation is unsure, and a real face may go on reacting.", "rev-vdW-DF2": 0.0, "r²SCAN+rVV10": 0.0, "optB88-vdW": 0.0, "RPBE": 0.0}, {"member": "SiH2I2", "note": "SiO leaves as fast as its vapour pressure in the model allows at 550 to 650 °C in rev-vdW-DF2; 550 to 650 °C in optB88-vdW. That rate is an upper bound, and the pressure can be several powers of ten off, so any etching, onset or end of growth there is unsure. Near or below the simulated amounts of O*, DFT's layers rebuild the face or react, so their saturation is unsure, and a real face may go on reacting.", "rev-vdW-DF2": 0.0, "r²SCAN+rVV10": 0.0, "optB88-vdW": 0.0, "RPBE": 0.0}, {"member": "SiH3CH3", "note": "SiO leaves as fast as its vapour pressure in the model allows at 550 to 650 °C in rev-vdW-DF2; 550 to 650 °C in optB88-vdW; 425 to 475 °C in RPBE. That rate is an upper bound, and the pressure can be several powers of ten off, so any etching, onset or end of growth there is unsure. At 325 °C in rev-vdW-DF2 the cycles don't settle, but swing, and their mean is given. Such swings need the model's uniform layer, and may not be real. Near or below the simulated amounts of O*, DFT's layers rebuild the face or react, so their saturation is unsure, and a real face may go on reacting.", "rev-vdW-DF2": 0.0, "r²SCAN+rVV10": 0.0, "optB88-vdW": 0.0, "RPBE": 0.0}, {"member": "SiH3Cl", "note": "SiO leaves as fast as its vapour pressure in the model allows at 550 to 650 °C in rev-vdW-DF2; 550 to 650 °C in optB88-vdW; 425 to 500 °C in RPBE. That rate is an upper bound, and the pressure can be several powers of ten off, so any etching, onset or end of growth there is unsure. Near or below the simulated amounts of O* and Si*, DFT's layers rebuild the face or react, so their saturation is unsure, and a real face may go on reacting.", "rev-vdW-DF2": 0.0, "r²SCAN+rVV10": 0.0, "optB88-vdW": 0.0, "RPBE": 0.0}, {"member": "SiH3N(CH3)2", "note": "SiO leaves as fast as its vapour pressure in the model allows at 550 to 650 °C in rev-vdW-DF2; 550 to 650 °C in optB88-vdW; 425 to 450 °C in RPBE. That rate is an upper bound, and the pressure can be several powers of ten off, so any etching, onset or end of growth there is unsure. Near or below the simulated amounts of O*, DFT's layers rebuild the face or react, so their saturation is unsure, and a real face may go on reacting.", "rev-vdW-DF2": 0.0, "r²SCAN+rVV10": 0.0, "optB88-vdW": 0.0, "RPBE": 0.0}, {"member": "SiH4", "note": "SiO leaves as fast as its vapour pressure in the model allows at 550 to 650 °C in rev-vdW-DF2; 550 to 650 °C in optB88-vdW; 425 to 475 °C in RPBE. That rate is an upper bound, and the pressure can be several powers of ten off, so any etching, onset or end of growth there is unsure. Near or below the simulated amounts of O*, DFT's layers rebuild the face or react, so their saturation is unsure, and a real face may go on reacting.", "rev-vdW-DF2": 0.0, "r²SCAN+rVV10": 0.0, "optB88-vdW": 0.0, "RPBE": 0.0}, {"member": "SiH4 and then H2", "note": "SiO leaves as fast as its vapour pressure in the model allows at 550 to 650 °C in rev-vdW-DF2; 550 to 650 °C in optB88-vdW; 425 to 475 °C in RPBE. That rate is an upper bound, and the pressure can be several powers of ten off, so any etching, onset or end of growth there is unsure. Near or below the simulated amounts of O*, DFT's layers rebuild the face or react, so their saturation is unsure, and a real face may go on reacting.", "rev-vdW-DF2": 0.0, "r²SCAN+rVV10": 0.0, "optB88-vdW": 0.0, "RPBE": 0.0}, {"member": "SiHCl3 and then H2", "note": "SiO leaves as fast as its vapour pressure in the model allows at 550 to 650 °C in rev-vdW-DF2; 575 to 650 °C in optB88-vdW. That rate is an upper bound, and the pressure can be several powers of ten off, so any etching, onset or end of growth there is unsure. Up to 400 °C the film is etched as MoOCl3 in only some functionals (375 to 400 °C in rev-vdW-DF2), so that may be their error. Up to 400 °C the film is etched as MoCl4 in only some functionals (400 °C in optB88-vdW), so that may be their error. Near or below the simulated amounts of O*, DFT's layers rebuild the face or react, so their saturation is unsure, and a real face may go on reacting.", "rev-vdW-DF2": 0.0, "r²SCAN+rVV10": 0.0, "optB88-vdW": 0.0, "RPBE": 0.0}], "agreement": {"margin": 25.0, "all methods but RPBE": {"on_each_member's_sign": {"agree": 0, "disagree": 0, "too_close_to_tell": 11}, "on_each_pair's_order": {"agree": 0, "disagree": 0, "too_close_to_tell": 55}}, "all methods": {"on_each_member's_sign": {"agree": 0, "disagree": 0, "too_close_to_tell": 11}, "on_each_pair's_order": {"agree": 0, "disagree": 0, "too_close_to_tell": 55}}, "r²SCAN+rVV10 against rev-vdW-DF2": {"on_each_member's_sign": {"agree": 0, "disagree": 0, "too_close_to_tell": 11}, "on_each_pair's_order": {"agree": 0, "disagree": 0, "too_close_to_tell": 55}, "mean_difference": 0.0, "mean_absolute_difference_as_percent_of_the_mean_size": null, "mean_absolute_difference_in_changes_between_members_as_percent_of_their_mean_size": null}, "optB88-vdW against rev-vdW-DF2": {"on_each_member's_sign": {"agree": 0, "disagree": 0, "too_close_to_tell": 11}, "on_each_pair's_order": {"agree": 0, "disagree": 0, "too_close_to_tell": 55}, "mean_difference": 0.0, "mean_absolute_difference_as_percent_of_the_mean_size": null, "mean_absolute_difference_in_changes_between_members_as_percent_of_their_mean_size": null}, "RPBE against rev-vdW-DF2": {"on_each_member's_sign": {"agree": 0, "disagree": 0, "too_close_to_tell": 11}, "on_each_pair's_order": {"agree": 0, "disagree": 0, "too_close_to_tell": 55}, "mean_difference": 0.0, "mean_absolute_difference_as_percent_of_the_mean_size": null, "mean_absolute_difference_in_changes_between_members_as_percent_of_their_mean_size": null}}}]}